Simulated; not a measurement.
{"material": "F-43m GaN(100) on Pmn2₁ Te₂SO₇(010)", "family": "junctions of semiconductors and insulators", "design": {"substrate": "Te2SO7", "film": "GaN F-43m", "fit": 1}, "method": "One abrupt interface between two stoichiometric slabs in vacuum, at 0 K, with the film strained to the substrate. Indices are on the axes of each space group's standard setting. Each crystal was relaxed beforehand in r²SCAN+rVV10 in VASP. The learned potential PET-MAD ranked its faces and endings, and with D3 chose the arrangement, and but for magnetic metals and some other magnets set the film's thinning and inner displacements and each slab's far face, which DFT holds as they are. r²SCAN+rVV10 in our DFT code (PAW, 480 eV, dipole correction) relaxed up to 6 Å on each side of the interface, and the same atoms of each slab alone, for up to three pairs of endings. The values are those of the pair with the highest work of separation less the cost of its two cuts, which is the potential's less what the bare slabs gain in DFT. Band edges are those of the unstrained bulk crystals in HSE06, plus any spin–orbit shift from r²SCAN in VASP, lined up by the atoms' potentials in each slab's middle, and followed to the interface along any field there.", "check_against_measurements": {"summary": "The valence offsets were compared with published measurements on 103 pairs, whatever face was measured, and the conduction offsets on 40, many of them derived from measured gaps. They were 0.91 and 0.93 eV off (root mean square). Half of the valence offsets were within 0.38 eV, but 19 missed by over 1 eV, and the worst by 3.9 eV. Sorted afterwards, those with a face that is said to be made neutral by a partly filled plane, or with a warning of a field, did no better than predicting no change, and those with a gap of over 6 eV were about 1.2 eV off. The work and the dipole are unchecked. About a fifth of the library was added after this comparison: most of its magnets, ordered alloys and semimetals, every crystal of over 24 atoms, and those with Pr, Nd or a noble gas.", "properties": {"valence offset": {"bar": "missed, with a mean error in a change of 0.92 eV, against a bar of 0.35 and 1.76 for predicting no change", "least_change_taken_as_resolved": "0.95 eV"}, "conduction offset": {"bar": "missed, with a mean error in a change of 0.70 eV, against a bar of 0.35 and 1.42 for predicting no change", "least_change_taken_as_resolved": "0.95 eV"}}}, "known_limit": "Our DFT code often warns that a k-mesh, which is shifted off Γ, lacks the crystal's symmetry. For 107 bulk crystals with that warning, the HSE06 gaps were within 0.1 eV of VASP's. Its effect on the slabs is untested.", "warnings": ["Nothing tests how far the two crystals would react in time, or whether this interface could be grown. Other faces, endings or oxygen contents can give very different values."], "caution": "Some of these results are doubtful; see the notes after them.", "substrate": {"formula": "Te2SO7", "space_group": "Pmn2_1", "lattice_lengths_A": [8.824, 6.931, 4.598], "face": "(010)", "cells_in_the_ending": 1, "outer_planes_before_relaxing": "O, SO₂ at 1.5 Å, O at 2.4 Å", "on_the_relaxed_bare_face": "each element's outermost atom lies at a depth of 0.0 Å for O, 1.3 Å for S and 3.3 Å for Te", "hse06_gap_eV": 4.83, "r2scan_rvv10_gap_without_spin_orbit_coupling_eV": 4.11, "spin_orbit_coupling_included": true, "bare_ionisation_energy_eV": 9.14, "bare_electron_affinity_eV": 4.31}, "film": {"formula": "GaN", "space_group": "F-43m", "lattice_lengths_A": [4.497, 4.497, 4.497], "face": "(100)", "cells_in_the_ending": 2, "outer_planes_before_relaxing": "N, Ga₂ at 1.1 Å, N₂ at 2.2 Å", "on_the_relaxed_bare_face": "each element's outermost atom lies at a depth of 0.0 Å for N and 1.2 Å for Ga", "note": "The lattice lengths are the unstrained crystal's, and the bare levels the strained film's.", "hse06_gap_eV": 3.0, "r2scan_rvv10_gap_without_spin_orbit_coupling_eV": 2.14, "spin_orbit_coupling_included": true, "bare_ionisation_energy_eV": 9.23, "bare_electron_affinity_eV": 6.22}, "fit": "4 cells of GaN(100) on 1 of Te₂SO₇(010), with [010] along [001], in 40.6 Å² and 132 atoms; the film is strained by +2.2% and −1.9% in the plane and +0.0% along its normal", "values": {"valence_offset_eV": 1.58, "conduction_offset_eV": -0.24, "work_of_separation_J_per_m2": 0.89, "shortest_distance_across_A": 2.07, "interface_dipole_eV": 1.67, "alignment": "straddling (type I), with the lower conduction edge in GaN and the higher valence edge in GaN"}, "standard_errors": {}, "definitions": {"valence_offset_eV": "The film's valence edge less the substrate's.", "conduction_offset_eV": "The film's conduction edge less the substrate's.", "work_of_separation_J_per_m2": "The energy to part the interface into two relaxed slabs, with the film still strained.", "shortest_distance_across_A": "The shortest distance between an atom of the substrate and one of the film.", "interface_dipole_eV": "How far joining raises the film's levels against the substrate's, from where a common vacuum level puts them."}, "search": ["the learned potential PET-MAD, with D3's dispersion, relaxed 32 placings of 2 pairs of endings, and has a work of separation of 0.84 J/m² for this one", "Te₂SO₇ ends, before relaxing and in one cell of its face, in O, SO₂ at 1.5 Å, O at 2.4 Å", "GaN(100) is made neutral by a partly filled outer plane, and ends, before relaxing and in 2 cells of its face, in N, Ga₂ at 1.1 Å, N₂ at 2.2 Å"], "other_endings": ["in the same DFT with GaN ending in Ga, N₂ at 1.1 Å, Ga₂ at 2.2 Å, which ranks 0.28 J/m² behind: valence offset +3.77 eV, conduction offset +1.95 eV, dipole +0.10 eV and work of separation 0.23 J/m², with a bare ionisation energy of 5.46 eV for GaN and Ga–O nearest across (its joined cell's furthest atom, of Ga, moved 0.56 Å; less sure, for a field in a slab and next to no gap in the joined cell)"], "bonding": "shortest distance across 2.07 Å (Ga–O, the film's atom first); contacts within 1.17 times their covalent radii and 0.7 Å of both atoms' shortest: Ga–O 4.9 per nm² at 2.07–2.11 Å", "structure": {"cell_A": [[4.598, 0.0, 0.0], [0.0, 8.824, 0.0], [0.0, 0.0, 57.6]], "symbols": "O S O O O Te Te O O O O O O Te Te O O O O S S O O O O Te Te O O O O O O Te Te O O O O S S O O O O Te Te O O O O O O Te Te O O O S O N Ga Ga N N Ga Ga N N Ga Ga N N Ga Ga N N Ga Ga N N Ga Ga N N Ga Ga N N Ga Ga N N Ga Ga N N Ga Ga N N Ga Ga N N Ga Ga N N Ga Ga N N Ga Ga N N Ga Ga N N Ga Ga N N Ga Ga N N Ga Ga N", "substrate_atoms": 60, "positions_from_the_learned_potential_A": [[0.32, 4.42, 7.07], [4.33, 4.42, 8.36], [3.46, 3.19, 8.57], [3.47, 5.64, 8.57], [0.73, 4.41, 9.49], [2.3, 2.67, 10.34], [2.3, 6.15, 10.35], [3.97, 1.97, 10.95], [3.97, 6.86, 10.96], [2.82, 4.41, 11.01], [0.51, 8.82, 12.3], [1.69, 2.4, 12.26], [1.68, 6.41, 12.27], [4.59, 1.78, 12.87], [4.59, 7.05, 12.87], [0.14, 4.41, 13.87], [3.02, 0.0, 14.0], [1.1, 1.22, 14.79], [1.1, 7.6, 14.79], [1.94, 0.0, 14.99], [4.24, 4.41, 15.24], [3.4, 3.19, 15.44], [3.4, 5.63, 15.44], [0.72, 4.41, 16.23], [2.43, 0.0, 16.36], [2.28, 2.64, 17.34], [2.28, 6.18, 17.34], [4.0, 2.09, 17.92], [4.0, 6.73, 17.92], [2.72, 4.41, 17.95], [0.42, 0.0, 19.21], [1.7, 2.32, 19.23], [1.7, 6.5, 19.23], [4.58, 1.77, 19.82], [4.58, 7.06, 19.82], [0.14, 4.41, 20.8], [3.02, 0.0, 20.93], [1.1, 1.22, 21.72], [1.1, 7.6, 21.72], [1.94, 0.0, 21.92], [4.24, 4.41, 22.17], [3.4, 3.19, 22.37], [3.4, 5.63, 22.37], [0.72, 4.41, 23.16], [2.43, 0.0, 23.3], [2.3, 2.62, 24.2], [2.24, 6.15, 24.24], [4.0, 2.03, 24.85], [3.9, 6.79, 24.93], [2.8, 4.39, 24.82], [0.42, 8.79, 26.16], [1.69, 2.39, 26.15], [1.57, 6.26, 26.17], [0.01, 1.76, 26.76], [4.56, 7.03, 26.81], [3.46, 0.05, 28.39], [1.37, 1.22, 28.44], [1.45, 7.58, 28.37], [2.08, 0.0, 28.83], [2.0, 8.77, 30.36], [4.2, 4.42, 50.53], [3.22, 0.9, 49.31], [0.54, 3.48, 49.32], [1.88, 4.39, 48.23], [4.18, 2.19, 48.2], [0.74, 5.51, 47.08], [3.02, 3.28, 47.08], [4.18, 4.4, 45.97], [1.88, 2.19, 45.96], [3.03, 5.5, 44.84], [0.73, 3.29, 44.84], [1.88, 4.4, 43.72], [4.18, 2.19, 43.72], [0.73, 1.09, 42.59], [3.03, 3.29, 42.59], [4.18, 4.4, 41.47], [1.88, 2.19, 41.47], [3.03, 1.09, 40.35], [0.73, 3.29, 40.35], [1.88, 4.4, 39.22], [4.18, 2.19, 39.22], [0.73, 5.5, 38.1], [3.03, 3.29, 38.1], [4.18, 4.4, 36.98], [1.88, 2.19, 36.98], [3.03, 1.08, 35.86], [0.72, 3.29, 35.86], [1.88, 4.4, 34.77], [4.18, 2.17, 34.73], [0.73, 1.06, 33.61], [3.01, 3.3, 33.64], [4.19, 4.4, 32.58], [1.86, 2.21, 32.5], [3.23, 5.63, 31.41], [0.54, 3.16, 31.43], [3.97, 2.46, 30.23], [4.2, 0.01, 50.53], [3.22, 5.31, 49.31], [0.54, 7.89, 49.32], [1.88, 8.81, 48.23], [4.18, 6.6, 48.2], [0.74, 1.1, 47.08], [3.02, 7.69, 47.08], [4.18, 8.81, 45.97], [1.88, 6.6, 45.96], [3.03, 1.09, 44.84], [0.73, 7.71, 44.84], [1.88, 8.81, 43.72], [4.18, 6.6, 43.72], [0.73, 5.5, 42.59], [3.03, 7.71, 42.59], [4.18, 8.81, 41.47], [1.88, 6.6, 41.47], [3.03, 5.5, 40.35], [0.73, 7.71, 40.35], [1.88, 8.81, 39.22], [4.18, 6.6, 39.22], [0.73, 1.09, 38.1], [3.03, 7.71, 38.1], [4.18, 8.81, 36.98], [1.88, 6.6, 36.98], [3.04, 5.51, 35.86], [0.74, 7.71, 35.86], [1.89, 8.8, 34.73], [4.18, 6.62, 34.74], [0.76, 5.51, 33.64], [3.04, 7.72, 33.59], [4.2, 8.81, 32.45], [1.9, 6.58, 32.48], [3.16, 1.26, 31.38], [0.61, 7.52, 31.33], [4.29, 6.41, 30.18]], "relaxed_positions_A": [[0.32, 4.42, 7.07], [4.33, 4.42, 8.36], [3.46, 3.19, 8.57], [3.47, 5.64, 8.57], [0.73, 4.41, 9.49], [2.3, 2.67, 10.34], [2.3, 6.15, 10.35], [3.97, 1.97, 10.95], [3.97, 6.86, 10.96], [2.82, 4.41, 11.01], [0.51, 8.82, 12.3], [1.69, 2.4, 12.26], [1.68, 6.41, 12.27], [4.59, 1.78, 12.87], [4.59, 7.05, 12.87], [0.14, 4.41, 13.87], [3.02, 0.0, 14.0], [1.1, 1.22, 14.79], [1.1, 7.6, 14.79], [1.94, 0.0, 14.99], [4.24, 4.41, 15.24], [3.4, 3.19, 15.44], [3.4, 5.63, 15.44], [0.72, 4.41, 16.23], [2.43, 0.0, 16.36], [2.28, 2.64, 17.34], [2.28, 6.18, 17.34], [4.0, 2.09, 17.92], [4.0, 6.73, 17.92], [2.72, 4.41, 17.95], [0.42, 0.0, 19.21], [1.7, 2.32, 19.23], [1.7, 6.5, 19.23], [4.58, 1.77, 19.82], [4.58, 7.06, 19.82], [0.14, 4.41, 20.8], [3.02, 0.0, 20.93], [1.1, 1.22, 21.72], [1.1, 7.6, 21.72], [1.94, 0.0, 21.92], [4.24, 4.41, 22.17], [3.4, 3.19, 22.37], [3.4, 5.63, 22.37], [0.72, 4.41, 23.16], [2.44, -0.0, 23.29], [2.31, 2.61, 24.26], [2.21, 6.13, 24.32], [4.0, 2.03, 24.9], [3.82, 6.81, 25.03], [2.8, 4.38, 24.84], [0.41, 8.77, 26.18], [1.69, 2.4, 26.15], [1.47, 6.14, 26.19], [0.04, 1.74, 26.81], [4.55, 7.02, 26.92], [3.58, 0.06, 28.4], [1.48, 1.21, 28.36], [1.6, 7.57, 28.27], [2.17, -0.01, 28.79], [2.04, 8.77, 30.29], [4.25, 4.44, 50.4], [3.27, 0.92, 49.18], [0.59, 3.49, 49.18], [1.92, 4.41, 48.09], [4.22, 2.21, 48.07], [0.79, 5.53, 46.94], [3.06, 3.3, 46.94], [4.23, 4.41, 45.84], [1.93, 2.21, 45.83], [3.08, 5.52, 44.71], [0.78, 3.31, 44.71], [1.93, 4.41, 43.58], [4.23, 2.21, 43.58], [0.78, 1.1, 42.46], [3.08, 3.31, 42.46], [4.23, 4.41, 41.34], [1.93, 2.21, 41.34], [3.08, 1.1, 40.21], [0.78, 3.31, 40.21], [1.93, 4.41, 39.09], [4.23, 2.21, 39.09], [0.78, 5.52, 37.96], [3.08, 3.31, 37.96], [4.23, 4.41, 36.84], [1.93, 2.21, 36.84], [3.07, 1.1, 35.72], [0.77, 3.3, 35.73], [1.93, 4.41, 34.64], [4.22, 2.19, 34.6], [0.78, 1.08, 33.48], [3.05, 3.32, 33.51], [4.23, 4.42, 32.44], [1.9, 2.23, 32.36], [3.27, 5.62, 31.24], [0.58, 3.18, 31.26], [3.99, 2.49, 30.07], [4.25, 0.03, 50.4], [3.27, 5.33, 49.18], [0.59, 7.9, 49.18], [1.92, 8.82, 48.09], [4.22, 6.62, 48.07], [0.79, 1.12, 46.94], [3.06, 7.71, 46.94], [4.23, 8.82, 45.84], [1.93, 6.62, 45.83], [3.08, 1.1, 44.71], [0.78, 7.72, 44.71], [1.93, 8.82, 43.58], [4.23, 6.62, 43.58], [0.78, 5.52, 42.46], [3.08, 7.72, 42.46], [4.23, 8.82, 41.34], [1.93, 6.62, 41.34], [3.08, 5.52, 40.21], [0.78, 7.72, 40.21], [1.93, 8.82, 39.09], [4.23, 6.62, 39.09], [0.78, 1.1, 37.96], [3.08, 7.72, 37.96], [4.23, 8.82, 36.84], [1.93, 6.62, 36.84], [3.09, 5.53, 35.73], [0.78, 7.72, 35.72], [1.93, 8.82, 34.59], [4.23, 6.63, 34.6], [0.8, 5.51, 33.51], [3.07, 7.73, 33.46], [4.24, 8.82, 32.32], [1.94, 6.58, 32.34], [3.23, 1.32, 31.27], [0.63, 7.51, 31.21], [4.33, 6.43, 30.01]], "largest_force_eV_per_A": 0.165}, "notes_on_the_results": {"warnings": ["Alone, the slab of GaN has states deep in its gap, as a face that isn't fully reconstructed does. Its bare levels, the dipole and the work may therefore be far from a real surface's, and so may the line-up where the crystals hardly bond."]}, "run_times": ["structure search with the learned potential PET-MAD and D3 (132 atoms): 405 s on 16 vCPUs (AMD EPYC).", "r²SCAN+rVV10 potentials and edges of a bulk crystal in our DFT code, 2 runs (2 to 20 atoms): 6 to 8 s each on 16 vCPUs (AMD EPYC).", "HSE06 band edges of a bulk crystal in our DFT code, 2 runs (2 to 20 atoms): 4 to 12 s each on 16 vCPUs (AMD EPYC, Intel Xeon).", "r²SCAN+rVV10 relaxation of a slab in our DFT code, 5 runs (60 to 132 atoms): 44 to 848 s each on 16 vCPUs (AMD EPYC, Intel Xeon).", "r²SCAN+rVV10 single point of a slab in our DFT code, 5 runs (60 to 132 atoms): 47 to 559 s each on 16 vCPUs (AMD EPYC, Intel Xeon)."]}